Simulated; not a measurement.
{"formula": "Ta4BTe4", "space_group": "Pbam", "property": "orbital make-up of the electronic states", "method": {"name": "r²SCAN+rVV10, with Löwdin's projections of the states", "program": "our DFT code", "known_error": "In our tests on 61 crystals, our DFT code and VASP agreed within 0.05 eV on a centre and 1 point on a share nine times in ten, but another choice of orbitals often changes a share by 10 to 60% of itself, and typically moves a centre by 0.1 eV, or by 0.3 for an early metal's d and 0.7 for a metal's p."}, "notes": ["Our DFT code projects the states on free atoms' orbitals, made orthogonal by Löwdin's method, and our own script averages over energy, so counts and shares are approximate.", "A shell's centre is the mean energy of the middle 80% of its filled states, over all its element's atoms, and its marks are the means around their 10% and 90% points. Its count includes its share of the bonds, so a formally empty shell has one too.", "Energies are from the Fermi level, and states are counted down to −17 eV. A shell may have gaps between its marks, so its centre is a mean and needn't be a level. Weight in a distant band can pull a mark far out, and the centre too.", "Densities of states are of both spins, and are converged to about 5%, except beside narrow peaks and in dips. Those at the Fermi level are averaged over about 0.1 eV, so beside a steep edge they take in its tail.", "The rest of the states lies in shells that aren't named, such as most elements' outer s, or in no orbital, as between the atoms. Most metals' empty p shells aren't projected on, so their neighbours' counts and shares take in part of that weight.", "These states are calculated without spin–orbit coupling, which would split Ta 5d and Te 5p."], "structure": {"cell": {"a": 10.528, "b": 18.007, "c": 4.7}, "sites": [["Ta", "4g", 0.055, 0.1124, 0], ["Ta", "4g", 0.1943, 0.9699, 0], ["Ta", "4h", 0.102, 0.8954, 0.5], ["Ta", "4h", 0.1815, 0.0602, 0.5], ["B", "4e", 0, 0, 0.2763], ["Te", "4g", 0.1809, 0.8126, 0], ["Te", "4g", 0.1737, 0.6086, 0], ["Te", "4h", 0.0963, 0.2093, 0.5], ["Te", "4h", 0.1417, 0.4411, 0.5]], "relaxed_in": "r²SCAN+rVV10", "starting_structure": "a guess, made by putting other elements into another crystal's structure, and relaxing or resizing it with learned potentials"}, "values": {"filled_shells": {"Ta 5d": {"electrons_per_atom": 4.0, "centre_eV": -2.58, "lower_mark_eV": null, "upper_mark_eV": -0.5}, "B 2p": {"electrons_per_atom": 2.5, "centre_eV": -4.03, "lower_mark_eV": null, "upper_mark_eV": -2.4}, "Te 5s": {"electrons_per_atom": 1.8, "centre_eV": -11.21, "lower_mark_eV": -12.2, "upper_mark_eV": -6.6}, "Te 5p": {"electrons_per_atom": 4.3, "centre_eV": -2.85, "lower_mark_eV": -5.0, "upper_mark_eV": -0.7}}, "states_at_the_fermi_level_per_eV_per_atom": 0.45, "mean_states_per_eV_per_atom_in_ranges_from_the_fermi_level": {"−1.5 to 0 eV": 0.72, "−0.3 to 0 eV": 0.49, "0 to 0.3 eV": 0.43, "0 to 1.5 eV": 0.23}, "shares_at_the_fermi_level_percent": {"Ta 5d": 62, "Te 5p": 35, "the rest": 3}, "states_at_the_fermi_level_per_eV_per_atom_of_its_element": {"Ta 5d": 0.62, "B 2p": 0.007, "Te 5s": 0.003, "Te 5p": 0.35}}, "ground_state": {"method": "r²SCAN+rVV10", "program": "our DFT code", "energy_above_hull_meV_per_atom": 10, "magnetic_order": "none"}, "notes_on_the_results": {"notes": ["Part of Ta 5d lies far down, among the s bands, which pull its lower mark down to −6.8 eV, so that isn't given as a value.", "Part of B 2p lies far down, among the s bands, which pull its lower mark down to −7.2 eV, so that isn't given as a value.", "Within 1.5 eV of the Fermi level the density of states, per eV and atom and averaged over about 0.1 eV, is highest (0.96) at −0.85 eV. It stays above half of that from −1.63 to −0.12 eV, which reaches beyond those 1.5 eV. Within 1.5 eV of the Fermi level it is lowest (0.13) at +0.60 eV."]}, "run_times": {"this_property": ["Our DFT code, r²SCAN+rVV10 single point with density of states (36 atoms, 96 k-points, 392-point k-mesh for the density of states): 8.9 min on 16 vCPUs (Intel Xeon)."]}}